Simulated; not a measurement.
{"material": "Pnna BiNbO₄(010) on Pmc2₁ AlGaN₂(100) [wurtzite (11-20)]", "family": "junctions of semiconductors and insulators", "design": {"substrate": "AlGaN2", "film": "BiNbO4", "fit": 1}, "method": "One abrupt interface between two stoichiometric slabs in vacuum, at 0 K, with the film strained to the substrate. Indices are on the axes of each space group's standard setting. Each crystal was relaxed beforehand in r²SCAN+rVV10 in VASP. The learned potential PET-MAD ranked its faces and endings, and with D3 chose the arrangement, and but for magnetic metals and some other magnets set the film's thinning and inner displacements and each slab's far face, which DFT holds as they are. r²SCAN+rVV10 in our DFT code (PAW, 480 eV, dipole correction) relaxed up to 6 Å on each side of the interface, and the same atoms of each slab alone, for up to three pairs of endings. The values are those of the pair with the highest work of separation less the cost of its two cuts, which is the potential's less what the bare slabs gain in DFT. Band edges are those of the unstrained bulk crystals in HSE06, plus any spin–orbit shift from r²SCAN in VASP, lined up by the atoms' potentials in each slab's middle, and followed to the interface along any field there.", "check_against_measurements": {"summary": "The valence offsets were compared with published measurements on 103 pairs, whatever face was measured, and the conduction offsets on 40, many of them derived from measured gaps. They were 0.91 and 0.93 eV off (root mean square). Half of the valence offsets were within 0.38 eV, but 19 missed by over 1 eV, and the worst by 3.9 eV. Sorted afterwards, those with a face that is said to be made neutral by a partly filled plane, or with a warning of a field, did no better than predicting no change, and those with a gap of over 6 eV were about 1.2 eV off. The work and the dipole are unchecked. About a fifth of the library was added after this comparison: most of its magnets, ordered alloys and semimetals, every crystal of over 24 atoms, and those with Pr, Nd or a noble gas.", "properties": {"valence offset": {"bar": "missed, with a mean error in a change of 0.92 eV, against a bar of 0.35 and 1.76 for predicting no change", "least_change_taken_as_resolved": "0.95 eV"}, "conduction offset": {"bar": "missed, with a mean error in a change of 0.70 eV, against a bar of 0.35 and 1.42 for predicting no change", "least_change_taken_as_resolved": "0.95 eV"}}}, "warnings": ["Under this face, AlGaN₂'s ordered cell has planes with unlike shares of Ga and Al, where a random alloy's are alike. So its bare levels and the values belong to this ordering and ending, and needn't be the alloy's.", "AlGaN₂ is a small ordered cell, which stands for a crystal whose mixed atoms are usually disordered. Its gap and band edges may differ from a random one's by a few tenths of an eV.", "Nothing tests how far the two crystals would react in time, or whether this interface could be grown. Other faces, endings or oxygen contents can give very different values."], "caution": "Some of these results are doubtful; see the notes after them.", "substrate": {"formula": "AlGaN2", "space_group": "Pmc2_1", "lattice_lengths_A": [3.141, 5.435, 5.088], "face": "(100)", "cells_in_the_ending": 1, "outer_planes_before_relaxing": "Al₂N₂, Ga₂N₂ at 1.6 Å", "on_the_relaxed_bare_face": "each element's outermost atom lies at a depth of 0.0 Å for N, 0.2 Å for Al and 1.5 Å for Ga", "hse06_gap_eV": 4.39, "r2scan_rvv10_gap_without_spin_orbit_coupling_eV": 3.55, "spin_orbit_coupling_included": true, "bare_ionisation_energy_eV": 6.69, "bare_electron_affinity_eV": 2.31}, "film": {"formula": "BiNbO4", "space_group": "Pnna", "lattice_lengths_A": [5.681, 11.672, 4.98], "face": "(010)", "cells_in_the_ending": 1, "outer_planes_before_relaxing": "Bi, O₂ at 1.2 Å, O₂ at 2.2 Å, Nb₂ at 2.9 Å (the cut goes through a plane of Bi₂, and leaves it partly filled, with Bi)", "on_the_relaxed_bare_face": "each element's outermost atom lies at a depth of 0.0 Å for Bi, 0.6 Å for O and 2.4 Å for Nb", "note": "The lattice lengths are the unstrained crystal's, and the bare levels the strained film's.", "hse06_gap_eV": 4.14, "r2scan_rvv10_gap_without_spin_orbit_coupling_eV": 3.42, "spin_orbit_coupling_included": true, "bare_ionisation_energy_eV": 5.68, "bare_electron_affinity_eV": 1.54}, "fit": "1 cell of BiNbO₄(010) on 1 of AlGaN₂(100), with [001] along [001], in 27.7 Å² and 96 atoms; the film is strained by +2.2% and −4.3% in the plane and −0.1% along its normal", "values": {"valence_offset_eV": -1.64, "conduction_offset_eV": -1.89, "work_of_separation_J_per_m2": 1.66, "shortest_distance_across_A": 1.9, "interface_dipole_eV": -2.66, "alignment": "staggered (type II), with the lower conduction edge in BiNbO₄ and the higher valence edge in AlGaN₂"}, "standard_errors": {}, "definitions": {"valence_offset_eV": "The film's valence edge less the substrate's.", "conduction_offset_eV": "The film's conduction edge less the substrate's.", "work_of_separation_J_per_m2": "The energy to part the interface into two relaxed slabs, with the film still strained.", "shortest_distance_across_A": "The shortest distance between an atom of the substrate and one of the film.", "interface_dipole_eV": "How far joining raises the film's levels against the substrate's, from where a common vacuum level puts them."}, "search": ["the learned potential PET-MAD, with D3's dispersion, relaxed 32 placings of 2 pairs of endings, and has a work of separation of 1.74 J/m² for this one", "AlGaN₂ ends, before relaxing and in one cell of its face, in Al₂N₂, Ga₂N₂ at 1.6 Å", "BiNbO₄ ends, before relaxing and in one cell of its face, in Bi, O₂ at 1.2 Å, O₂ at 2.2 Å, Nb₂ at 2.9 Å (the cut goes through a plane of Bi₂, and leaves it partly filled, with Bi)", "AlGaN₂'s indices are on its ordered cell's axes, and its (100) is the (11-20) face of its parent wurtzite"], "other_endings": ["in the same DFT with AlGaN₂ ending in Ga₂N₂, Al₂N₂ at 1.6 Å, which ranks 0.43 J/m² behind: valence offset −1.12 eV, conduction offset −1.37 eV, dipole −2.42 eV and work of separation 1.23 J/m², with a bare ionisation energy of 6.97 eV for AlGaN₂ and O–Ga nearest across (its joined cell's furthest atom, of Bi, moved 0.88 Å; less sure, for a field in a slab)"], "bonding": "shortest distance across 1.90 Å (O–Al, the film's atom first); contacts within 1.17 times their covalent radii and 0.7 Å of both atoms' shortest: O–Al 7.2 per nm² at 1.90–1.91 Å, Bi–N 3.6 per nm² at 2.15 Å", "structure": {"cell_A": [[5.088, 0.0, 0.0], [0.0, 5.435, 0.0], [0.0, 0.0, 56.0]], "symbols": "Ga Ga N N Al Al N N Ga Ga N N Al Al N N Ga Ga N N Al Al N N Ga Ga N N Al Al N N Ga Ga N N Al Al N N Ga Ga N N Al Al N N Bi O O O O Nb Nb O O O O Bi Bi O O O O Nb Nb O O O O Bi Bi O O O O Nb Nb O O O O Bi Bi O O O O Nb Nb O O O O Bi", "substrate_atoms": 48, "positions_from_the_learned_potential_A": [[4.97, 4.7, 7.75], [2.42, 0.74, 7.75], [3.16, 4.48, 7.57], [0.62, 0.95, 7.57], [2.54, 3.6, 9.07], [0.0, 1.84, 9.08], [0.66, 3.59, 9.1], [3.2, 1.85, 9.1], [5.08, 4.53, 10.7], [2.54, 0.91, 10.7], [3.12, 4.48, 10.68], [0.58, 0.95, 10.68], [2.54, 3.62, 12.25], [5.09, 1.82, 12.25], [0.65, 3.58, 12.25], [3.19, 1.85, 12.25], [5.09, 4.52, 13.82], [2.54, 0.92, 13.82], [3.12, 4.49, 13.82], [0.58, 0.94, 13.82], [2.54, 3.62, 15.39], [5.09, 1.82, 15.39], [0.66, 3.58, 15.39], [3.2, 1.85, 15.39], [5.09, 4.52, 16.96], [2.54, 0.92, 16.96], [3.12, 4.49, 16.96], [0.58, 0.94, 16.96], [2.54, 3.62, 18.53], [5.09, 1.82, 18.53], [0.66, 3.58, 18.53], [3.2, 1.85, 18.53], [0.0, 4.52, 20.12], [2.54, 0.91, 20.08], [3.13, 4.49, 20.1], [0.59, 0.94, 20.1], [2.54, 3.61, 21.68], [0.01, 1.82, 21.68], [0.65, 3.59, 21.67], [3.2, 1.85, 21.62], [0.03, 4.51, 23.31], [2.52, 0.87, 23.13], [3.15, 4.49, 23.26], [0.59, 0.93, 23.27], [2.51, 3.52, 24.77], [5.06, 1.93, 24.79], [0.72, 3.57, 24.79], [3.22, 1.84, 24.59], [0.31, 3.33, 48.43], [3.61, 2.63, 47.74], [4.83, 5.22, 47.85], [1.84, 0.94, 46.48], [1.21, 3.54, 46.55], [0.34, 0.05, 46.01], [2.9, 2.68, 45.94], [4.37, 1.45, 45.3], [3.8, 4.17, 45.32], [2.08, 2.23, 44.16], [1.05, 4.91, 44.23], [0.39, 3.01, 43.11], [2.7, 0.29, 43.1], [1.13, 1.18, 41.94], [1.96, 3.89, 41.94], [4.13, 2.38, 40.89], [4.05, 5.1, 40.89], [2.82, 3.49, 40.19], [0.27, 0.78, 40.19], [1.53, 2.36, 39.49], [1.55, 5.07, 39.49], [4.51, 1.19, 38.44], [3.67, 3.91, 38.44], [0.16, 3.04, 37.28], [2.93, 0.32, 37.27], [3.67, 2.16, 36.11], [4.51, 4.88, 36.11], [1.6, 0.94, 35.06], [1.5, 3.66, 35.06], [0.28, 5.28, 34.36], [2.82, 2.56, 34.36], [4.09, 0.99, 33.66], [4.09, 3.71, 33.66], [1.97, 2.14, 32.61], [1.13, 4.85, 32.61], [0.39, 3.01, 31.45], [2.7, 0.29, 31.44], [0.94, 1.04, 30.39], [2.13, 3.77, 30.36], [4.4, 2.74, 29.03], [3.66, 0.06, 28.87], [2.85, 3.65, 28.47], [0.25, 0.93, 28.54], [1.83, 2.13, 28.08], [1.19, 4.86, 28.16], [4.94, 1.19, 26.53], [3.15, 3.89, 26.5], [2.75, 0.74, 26.4]], "relaxed_positions_A": [[4.97, 4.7, 7.75], [2.42, 0.74, 7.75], [3.16, 4.48, 7.57], [0.62, 0.95, 7.57], [2.54, 3.6, 9.07], [0.0, 1.84, 9.08], [0.66, 3.59, 9.1], [3.2, 1.85, 9.1], [5.08, 4.53, 10.7], [2.54, 0.91, 10.7], [3.12, 4.48, 10.68], [0.58, 0.95, 10.68], [2.54, 3.62, 12.25], [5.09, 1.82, 12.25], [0.65, 3.58, 12.25], [3.19, 1.85, 12.25], [5.09, 4.52, 13.82], [2.54, 0.92, 13.82], [3.12, 4.49, 13.82], [0.58, 0.94, 13.82], [2.54, 3.62, 15.39], [5.09, 1.82, 15.39], [0.66, 3.58, 15.39], [3.2, 1.85, 15.39], [5.09, 4.52, 16.96], [2.54, 0.92, 16.96], [3.12, 4.49, 16.96], [0.58, 0.94, 16.96], [2.54, 3.62, 18.53], [5.09, 1.82, 18.53], [0.66, 3.58, 18.53], [3.2, 1.85, 18.53], [-0.0, 4.51, 20.11], [2.54, 0.91, 20.08], [3.13, 4.49, 20.11], [0.58, 0.94, 20.11], [2.54, 3.61, 21.68], [-0.0, 1.82, 21.69], [0.65, 3.59, 21.68], [3.2, 1.85, 21.63], [0.02, 4.5, 23.32], [2.51, 0.87, 23.13], [3.14, 4.49, 23.28], [0.58, 0.94, 23.29], [2.5, 3.52, 24.77], [5.05, 1.94, 24.8], [0.7, 3.58, 24.82], [3.21, 1.84, 24.6], [0.3, 3.28, 48.43], [3.59, 2.58, 47.74], [4.82, 5.17, 47.85], [1.83, 0.89, 46.48], [1.2, 3.49, 46.55], [0.33, -0.01, 46.01], [2.89, 2.62, 45.94], [4.36, 1.4, 45.3], [3.79, 4.12, 45.32], [2.07, 2.18, 44.16], [1.04, 4.86, 44.23], [0.38, 2.96, 43.11], [2.69, 0.24, 43.1], [1.12, 1.12, 41.94], [1.95, 3.84, 41.94], [4.12, 2.33, 40.88], [4.04, 5.05, 40.89], [2.81, 3.44, 40.19], [0.26, 0.72, 40.19], [1.52, 2.3, 39.49], [1.54, 5.02, 39.49], [4.5, 1.14, 38.43], [3.66, 3.86, 38.44], [0.15, 2.98, 37.28], [2.92, 0.27, 37.27], [3.66, 2.1, 36.11], [4.49, 4.82, 36.11], [1.58, 0.89, 35.06], [1.49, 3.61, 35.06], [0.26, 5.22, 34.36], [2.8, 2.51, 34.36], [4.08, 0.93, 33.65], [4.08, 3.65, 33.66], [1.95, 2.08, 32.61], [1.11, 4.8, 32.61], [0.38, 2.96, 31.45], [2.69, 0.24, 31.44], [0.92, 0.99, 30.4], [2.12, 3.72, 30.37], [4.38, 2.69, 29.05], [3.66, 0.0, 28.9], [2.85, 3.61, 28.46], [0.24, 0.89, 28.54], [1.83, 2.07, 28.08], [1.18, 4.81, 28.17], [4.91, 1.17, 26.54], [3.15, 3.86, 26.52], [2.75, 0.73, 26.38]], "largest_force_eV_per_A": 0.013}, "notes_on_the_results": {"known_limit": "BiNbO₄'s gap here, which adds spin–orbit shifts from r²SCAN in VASP to HSE06's edges at a set of k-points, is probably wider than HSE06's own. ", "warnings": ["The slab of BiNbO₄ carries a field, by which its levels are put 0.13 eV lower at the interface than in its middle. The values are less sure for that.", "BiNbO₄'s bare levels, and so the dipole, are those of its partly filled plane, and may be far from a real surface's. So may the line-up, where the crystals hardly bond."]}, "run_times": ["structure search with the learned potential PET-MAD and D3 (96 atoms): 496 s on 16 vCPUs (AMD EPYC).", "r²SCAN+rVV10 potentials and edges of a bulk crystal in our DFT code, 2 runs (8 to 24 atoms): 5 to 6 s each on 16 vCPUs (AMD EPYC).", "HSE06 band edges of a bulk crystal in our DFT code (8 atoms): 7 s on 16 vCPUs (AMD EPYC).", "HSE06 band edges of a bulk crystal in our DFT code (24 atoms): 8 s on 60 vCPUs (AMD EPYC).", "r²SCAN+rVV10 relaxation of a slab in our DFT code, 5 runs (48 to 96 atoms): 42 to 414 s each on 16 vCPUs (AMD EPYC).", "r²SCAN+rVV10 single point of a slab in our DFT code, 5 runs (48 to 96 atoms): 19 to 108 s each on 16 vCPUs (AMD EPYC, Intel Xeon)."]}